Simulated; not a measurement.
{"series": "Adsorption of MgCp2 on rutile TiO₂(110)", "what_changes": "how the surface is ended", "about": "These values are gathered from the members' own records, and the series may have further members that aren't given here. A pair of members is compared in the methods that have both. The methods disagree on it if two put it in opposite orders, each by more than any stated margin, and it's otherwise too close to tell if one is within that margin. Signs are counted likewise. A percentage is null where the mean size is within the margin. Agreement between methods doesn't show that they're right.", "quantities": [{"quantity": "adsorption energy, in eV", "methods_and_checks": ["Plane-wave PAW DFT, with one adsorbate in a periodic slab's cell. A learned potential proposed the poses, r²SCAN+rVV10 relaxed the best, and the other functionals took its lowest structure, which they relaxed again on metals and left as it was elsewhere, so another form may be lower in them. Each value is for the lowest structure found in which the adsorbate stays whole, counted from the clean slab and the free adsorbate, and is negative for binding. A member that reacted in every start, or in effect in its lowest structure, is missing. Reactions weren't searched for and no barrier was calculated, so a member with no remark on a lower product may be only metastable too. Members can also differ in their cell, as each one's coverage shows, and unlike surfaces in their slab's thickness and in how fully they're ended."], "members": [{"member": "bare rutile TiO₂(110)", "note": "0.9 per nm²; Mg bonded to the surface's O at 1.96 Å, with 7 Mg–C bonds much stretched; the search also met a lower product of a reaction, at -1.95 eV in r²SCAN+rVV10; its class is unchecked against measurements; its own record has a doubt", "r²SCAN+rVV10": -1.78, "rev-vdW-DF2": -1.54, "RPBE-D3": -1.61, "HSE06-D3": -2.04, "ωB97M-V": -1.68}, {"member": "chlorinated rutile TiO₂(110), with 2.6 terminal Cl and 2.6 bridging Cl per nm²", "note": "0.9 per nm²; C bonded to the surface's Ti at 2.60 Å; its class is unchecked against measurements", "r²SCAN+rVV10": -1.01, "rev-vdW-DF2": -0.82, "RPBE-D3": -0.84, "HSE06-D3": -1.15, "ωB97M-V": -1.09}, {"member": "fluorinated rutile TiO₂(110), with 5.2 terminal F and 5.2 bridging F per nm²", "note": "0.9 per nm²; Mg bonded to the surface's F at 1.96 Å, with 4 Mg–C bonds much stretched; counted from a metastable form of the clean slab; its class is unchecked against measurements; its own record has a doubt", "r²SCAN+rVV10": -1.74, "rev-vdW-DF2": -1.57, "RPBE-D3": -1.7, "HSE06-D3": -1.57}], "agreement": {"margin": 0.05, "all methods": {"on_each_member's_sign": {"agree": 3, "disagree": 0}, "on_each_pair's_order": {"agree": 2, "disagree": 1}}, "rev-vdW-DF2 against r²SCAN+rVV10": {"on_each_member's_sign": {"agree": 3, "disagree": 0}, "on_each_pair's_order": {"agree": 2, "disagree": 0, "too_close_to_tell": 1}, "mean_difference": 0.2, "mean_absolute_difference_as_percent_of_the_mean_size": 13.2, "mean_absolute_difference_in_changes_between_members_as_percent_of_their_mean_size": 9.1}, "RPBE-D3 against r²SCAN+rVV10": {"on_each_member's_sign": {"agree": 3, "disagree": 0}, "on_each_pair's_order": {"agree": 2, "disagree": 0, "too_close_to_tell": 1}, "mean_difference": 0.127, "mean_absolute_difference_as_percent_of_the_mean_size": 8.4, "mean_absolute_difference_in_changes_between_members_as_percent_of_their_mean_size": 16.9}, "HSE06-D3 against r²SCAN+rVV10": {"on_each_member's_sign": {"agree": 3, "disagree": 0}, "on_each_pair's_order": {"agree": 2, "disagree": 0, "too_close_to_tell": 1}, "mean_difference": -0.0767, "mean_absolute_difference_as_percent_of_the_mean_size": 12.6, "mean_absolute_difference_in_changes_between_members_as_percent_of_their_mean_size": 55.8}, "ωB97M-V against r²SCAN+rVV10": {"on_each_member's_sign": {"agree": 2, "disagree": 0}, "on_each_pair's_order": {"agree": 1, "disagree": 0}, "mean_difference": 0.01, "mean_absolute_difference_as_percent_of_the_mean_size": 6.5, "mean_absolute_difference_in_changes_between_members_as_percent_of_their_mean_size": 23.4}}}]}